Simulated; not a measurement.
{"subject": "Diffusion of Pd along the coincidence interface of Cu(111) with Ti-terminated TiN(111)", "series": ["Solutes and the host's own atoms diffusing along the coincidence interface of Cu(111) with Ti-terminated TiN(111), in which the moving element changes", "Diffusion of Pd along interfaces of Cu (fcc), in which the liner or cap changes"], "method": "Plane-wave PAW r²SCAN, at a cutoff of 510 eV, with no spin–orbit coupling, zero-point energy, tunnelling or entropy. The periodic cell has 147 sites and one defect, 8.8 Å from its images. Its size is fixed, as are the atoms at its second interface, 14.7 Å away through the Cu and 9.6 Å on the other side. The perfect crystal's cell has 108 sites, and meshes that are about as dense. A learned potential proposed the defect's forms and the hops between them, some of several atoms at once, from 4.5 Å into the Cu, where heights are negative, to 1.0 Å beyond the interface. The guest wasn't tried on the sites of the TiN or inside that, where it may lie lower. An optimiser of ours then relaxed on r²SCAN's forces the forms that might be lowest, and the forms and saddles of the lowest routes, aiming at 0.03 eV/Å, on 6 k-points and with a Gaussian smearing of 0.25 eV. Those runs had no spin. Hops in which atoms pass from site to site in a ring round the cell were left out. Each relaxed hop was traced from end to end, in steps that move no atom by more than about 1 Å, so a short one may have no points but its ends and its top. No frequencies were calculated. Each energy is a single point on 35 k-points, with a search for lower electronic states, extrapolated from a smearing of 0.15 eV. There the program solves a few k-points and interpolates to the rest, and the search's trials take a coarser mesh. The other methods are such single points on r²SCAN's deciding structures, on 35 k-points, scaled to their own volume of Cu: PBEsol (480 eV, lengths × 0.9964) and RPBE (480 eV, lengths × 1.0269). Lengths, charges and moments are r²SCAN's. A route is a chain of hops that carries Pd on without end, at least partly along the named direction, and its migration barrier is its highest point over that defect's lowest form. A guest and its vacancy or extra atom travel together, within about half the cell's width, so routes on which they part are left out. Each activation energy counts from the lowest state in its own cell, so where the interface binds the mover it can have a higher one than the crystal and still carry more. An activation energy adds the cost of forming that defect from the lowest state of Pd in the same cell, with the host's atoms taken from or given to the perfect crystal.", "known_errors": "In random cases without a gap, a second search, twice as hard and on another potential, changed the easiest direction's value by 0.03 eV on average (2% of the mean value), and by over 0.1 eV in 4 of 32, and the other direction's by 0.02 eV on average (1% of the mean value), and by over 0.1 eV in 3 of 32. In tests, mostly of metals' grain boundaries, a new search in a cell of about twice the area changed the easiest direction's value by 0.15 eV on average (8% of the mean value), and by over 0.1 eV in 7 of 12, and the other direction's by 0.13 eV on average (6% of the mean value), and by over 0.1 eV in 3 of 11. One ordered boundary or interface at 0 K isn't a real one, which is more disordered and has many routes.", "lab_check": "This sort missed its lab check, of activation energies along wires' interfaces. Differences between liners or caps were off by 0.39 eV, or 128% of their measured size. Real liners and caps are often amorphous, and ours are crystals.", "clean_interface": {"method": "r²SCAN", "surface_cells_of_wire_and_partner": [4, 3], "angle_between_their_shortest_lattice_vectors_deg": 30.0, "wire_strain_percent": 0, "partner_principal_strains_percent": [-2.4, -2.4], "wire_thickness_A": 14.7, "partner_thickness_A": 9.6, "wire_atoms_in_a_full_layer": 12, "wire_atoms_added_at_the_interface": 0, "wires_outer_layers": [{"atoms": 12, "spacing_from_the_partners_first_layer_A": 2.27}], "pairs_across_the_interface": {"Cu-N": {"shortest_A": 3.52}, "Cu-Ti": {"shortest_A": 2.5, "within_3.5_A": {"pairs_per_nm2": 54.2, "mean_A": 2.87}}}, "work_of_separation_J_m2": 3.65, "work_of_parting_one_layer_within_the_wire_J_m2": 3.0, "found_by": "learned potentials' searches over translations and the number of the wire's atoms, with the lowest forms relaxed in r²SCAN. The orientation and termination were chosen, and the interface was kept sharp."}, "doubts": ["Some of these results are doubtful; see the notes after them."], "in_the_perfect_crystal": [{"defect": "Pd on a site", "searched": {"PET-MAD": {"starts": 5, "forms": 1}, "r²SCAN": {"forms": 1}}, "forms": [{"form": "A", "Pd": {"neighbours_A": {"Cu": [2.57, 2.57, 2.57, 2.57, 2.57, 2.57, 2.57, 2.57, 2.57, 2.57, 2.57, 2.58]}, "next_atom_beyond_those_A": 3.57, "Voronoi_volume_A3": 12.0, "from_the_nearest_Cu_site_A": 0.0, "Bader_charge_e": -0.41}, "over_the_lowest_form_eV": {"r²SCAN": 0.0}}], "lowest_form_over_the_lowest_state_of_Pd_here_eV": {"r²SCAN": 0.0, "PBEsol": 0.0, "RPBE": 0.0}}, {"defect": "Pd in place of Cu, with one Cu vacancy", "searched": {"PET-MAD": {"starts": 20, "forms": 6, "paths": 8}, "r²SCAN": {"forms": 6, "paths": 2}}, "forms": [{"form": "A", "Pd": {"neighbours_A": {"Cu": [2.53, 2.54, 2.54, 2.54, 2.56, 2.56, 2.59, 2.6, 2.6, 2.6, 2.62]}, "next_atom_beyond_those_A": 3.48, "Voronoi_volume_A3": 13.0, "from_the_nearest_Cu_site_A": 0.08, "Bader_charge_e": -0.4}, "emptiest_Cu_site_before_it_was_emptied": {"neighbours_A": {"Cu": [2.53, 2.53, 2.53, 2.53, 2.53, 2.53, 2.53, 2.53, 2.53, 2.53, 2.53, 2.53]}, "next_atom_beyond_those_A": 3.58, "Voronoi_volume_A3": 11.4}, "nearest_atom_to_that_site_now_A": 2.44, "Pd_to_that_A": 2.44, "over_the_lowest_form_eV": {"r²SCAN": 0.0}}, {"form": "B", "Pd": {"neighbours_A": {"Cu": [2.57, 2.57, 2.57, 2.57, 2.57, 2.57, 2.57, 2.58, 2.58, 2.58, 2.58, 2.58]}, "next_atom_beyond_those_A": 3.57, "Voronoi_volume_A3": 12.1, "from_the_nearest_Cu_site_A": 0.01, "Bader_charge_e": -0.41}, "emptiest_Cu_site_before_it_was_emptied": {"neighbours_A": {"Cu": [2.53, 2.53, 2.53, 2.53, 2.53, 2.53, 2.53, 2.53, 2.53, 2.53, 2.53, 2.53]}, "next_atom_beyond_those_A": 3.58, "Voronoi_volume_A3": 11.4}, "nearest_atom_to_that_site_now_A": 2.48, "Pd_to_that_A": 6.68, "over_the_lowest_form_eV": {"r²SCAN": 0.02}}, {"form": "C", "Pd": {"neighbours_A": {"Cu": [2.56, 2.56, 2.56, 2.56, 2.57, 2.57, 2.57, 2.57, 2.57, 2.57, 2.57, 2.57]}, "next_atom_beyond_those_A": 3.57, "Voronoi_volume_A3": 12.0, "from_the_nearest_Cu_site_A": 0.01, "Bader_charge_e": -0.43}, "emptiest_Cu_site_before_it_was_emptied": {"neighbours_A": {"Cu": [2.53, 2.53, 2.53, 2.53, 2.53, 2.53, 2.53, 2.53, 2.53, 2.53, 2.53, 2.53]}, "next_atom_beyond_those_A": 3.58, "Voronoi_volume_A3": 11.4}, "nearest_atom_to_that_site_now_A": 2.5, "Pd_to_that_A": 3.57, "over_the_lowest_form_eV": {"r²SCAN": 0.04}}], "lowest_form_over_the_lowest_state_of_Pd_here_eV": {"r²SCAN": 1.12, "PBEsol": 1.23, "RPBE": 0.98}, "main_hops": [{"hop": 1, "between_forms": ["A", "A"], "atoms_that_move_A": [["Pd", 2.36]], "Pd_at_the_top": {"neighbours_A": {"Cu": [2.42, 2.42, 2.42, 2.42, 2.74, 2.74, 2.74, 2.74]}, "next_atom_beyond_those_A": 3.29, "Voronoi_volume_A3": 15.0, "Bader_charge_e": -0.29}, "top_over_its_two_ends_eV": {"r²SCAN": [0.95, 0.95]}, "top_over_the_lowest_form_eV": {"r²SCAN": 0.95}}], "lowest_route_in_any_direction": {"hops_in_a_repeat": 5, "repeat_A": 2.53, "highest_hop": 1, "migration_barrier_eV": {"r²SCAN": 0.95, "PBEsol": 0.98, "RPBE": 0.84}}}, {"defect": "Pd as an interstitial, or on a site beside an interstitial Cu atom", "not_calculated": "The learned potential put this defect's forms, and any routes that it found, over 1 eV above another's."}], "at_the_interface": [{"defect": "Pd on a site", "searched": {"PET-MAD": {"starts": 20, "forms": 4}, "r²SCAN": {"forms": 3}}, "forms": [{"form": "A", "Pd": {"height_A": -1.07, "neighbours_A": {"Ti": [2.44], "Cu": [2.48, 2.57, 2.59, 2.59, 2.6, 2.61, 2.63, 2.68, 2.68]}, "next_atom_beyond_those_A": 3.05, "Voronoi_volume_A3": 13.1, "from_the_nearest_Cu_site_A": 0.09, "Bader_charge_e": -0.74}, "over_the_lowest_form_eV": {"r²SCAN": 0.0}}], "lowest_form_over_the_lowest_state_of_Pd_here_eV": {"r²SCAN": 0.0, "PBEsol": 0.0, "RPBE": 0.0}}, {"defect": "Pd in place of Cu, with one Cu vacancy", "searched": {"PET-MAD": {"starts": 96, "forms": 70, "paths": 221}, "r²SCAN": {"forms": 16, "paths": 19, "further_tops_looked_at": 19}}, "forms": [{"form": "A", "Pd": {"height_A": -1.03, "neighbours_A": {"Ti": [2.48, 2.82], "Cu": [2.5, 2.54, 2.56, 2.61, 2.62, 2.64, 2.68, 2.7]}, "next_atom_beyond_those_A": 3.17, "Voronoi_volume_A3": 14.1, "from_the_nearest_Cu_site_A": 0.38, "Bader_charge_e": -0.82}, "emptiest_Cu_site_before_it_was_emptied": {"height_A": -1.16, "neighbours_A": {"Cu": [2.4, 2.49, 2.53, 2.53, 2.54, 2.54, 2.54, 2.59, 2.66], "Ti": [2.5]}, "next_atom_beyond_those_A": 3.12, "Voronoi_volume_A3": 12.5}, "nearest_atom_to_that_site_now_A": 2.09, "Pd_to_that_A": 2.33, "over_the_lowest_form_eV": {"r²SCAN": 0.0}}, {"form": "B", "Pd": {"height_A": -1.03, "neighbours_A": {"Ti": [2.47, 2.82], "Cu": [2.52, 2.56, 2.59, 2.61, 2.61, 2.61, 2.67, 2.71]}, "next_atom_beyond_those_A": 3.17, "Voronoi_volume_A3": 14.1, "from_the_nearest_Cu_site_A": 0.4, "Bader_charge_e": -0.82}, "emptiest_Cu_site_before_it_was_emptied": {"height_A": -1.16, "neighbours_A": {"Cu": [2.4, 2.49, 2.53, 2.53, 2.54, 2.54, 2.54, 2.59, 2.66], "Ti": [2.5]}, "next_atom_beyond_those_A": 3.12, "Voronoi_volume_A3": 12.5}, "nearest_atom_to_that_site_now_A": 2.07, "Pd_to_that_A": 2.32, "over_the_lowest_form_eV": {"r²SCAN": 0.01}}, {"form": "C", "Pd": {"height_A": -1.05, "neighbours_A": {"Ti": [2.48, 2.85], "Cu": [2.53, 2.57, 2.59, 2.6, 2.6, 2.61, 2.68, 2.68, 2.68]}, "next_atom_beyond_those_A": 3.17, "Voronoi_volume_A3": 13.3, "from_the_nearest_Cu_site_A": 0.37, "Bader_charge_e": -0.78}, "emptiest_Cu_site_before_it_was_emptied": {"height_A": -1.16, "neighbours_A": {"Cu": [2.4, 2.49, 2.53, 2.53, 2.54, 2.54, 2.54, 2.59, 2.66], "Ti": [2.5]}, "next_atom_beyond_those_A": 3.12, "Voronoi_volume_A3": 12.5}, "nearest_atom_to_that_site_now_A": 1.92, "Pd_to_that_A": 3.9, "over_the_lowest_form_eV": {"r²SCAN": 0.02}}, {"form": "D", "Pd": {"height_A": -1.01, "neighbours_A": {"Cu": [2.53, 2.54, 2.57, 2.58, 2.6, 2.65, 2.73, 2.75], "Ti": [2.62, 2.65, 3.02]}, "next_atom_beyond_those_A": 3.48, "Voronoi_volume_A3": 14.2, "from_the_nearest_Cu_site_A": 0.45, "Bader_charge_e": -0.89}, "emptiest_Cu_site_before_it_was_emptied": {"height_A": -1.16, "neighbours_A": {"Cu": [2.4, 2.49, 2.53, 2.53, 2.54, 2.54, 2.54, 2.59, 2.66], "Ti": [2.5]}, "next_atom_beyond_those_A": 3.12, "Voronoi_volume_A3": 12.5}, "nearest_atom_to_that_site_now_A": 1.96, "Pd_to_that_A": 1.96, "over_the_lowest_form_eV": {"r²SCAN": 0.06}}, {"form": "E", "Pd": {"height_A": -1.1, "neighbours_A": {"Ti": [2.38], "Cu": [2.5, 2.57, 2.58, 2.58, 2.6, 2.62, 2.63, 2.64, 2.79]}, "next_atom_beyond_those_A": 3.23, "Voronoi_volume_A3": 13.2, "from_the_nearest_Cu_site_A": 0.27, "Bader_charge_e": -0.67}, "emptiest_Cu_site_before_it_was_emptied": {"height_A": -1.16, "neighbours_A": {"Cu": [2.4, 2.49, 2.53, 2.53, 2.54, 2.54, 2.54, 2.59, 2.66], "Ti": [2.5]}, "next_atom_beyond_those_A": 3.12, "Voronoi_volume_A3": 12.5}, "nearest_atom_to_that_site_now_A": 2.01, "Pd_to_that_A": 4.8, "over_the_lowest_form_eV": {"r²SCAN": 0.09}}, {"form": "F", "Pd": {"height_A": -1.05, "neighbours_A": {"Ti": [2.48, 2.84], "Cu": [2.5, 2.57, 2.58, 2.58, 2.58, 2.63, 2.66, 2.67]}, "next_atom_beyond_those_A": 3.11, "Voronoi_volume_A3": 13.9, "from_the_nearest_Cu_site_A": 0.39, "Bader_charge_e": -0.82}, "emptiest_Cu_site_before_it_was_emptied": {"height_A": -1.16, "neighbours_A": {"Cu": [2.4, 2.49, 2.53, 2.53, 2.54, 2.54, 2.54, 2.59, 2.66], "Ti": [2.5]}, "next_atom_beyond_those_A": 3.12, "Voronoi_volume_A3": 12.5}, "nearest_atom_to_that_site_now_A": 1.97, "Pd_to_that_A": 2.84, "over_the_lowest_form_eV": {"r²SCAN": 0.09}}], "main_hops": [{"hop": 1, "between_forms": ["F", "A"], "atoms_that_move_A": [["Pd", 2.66]], "Pd_at_the_top": {"height_A": -0.98, "neighbours_A": {"Cu": [2.47, 2.48, 2.49, 2.86, 2.9, 2.98], "Ti": [2.51, 2.63, 2.98]}, "next_atom_beyond_those_A": 3.26, "Voronoi_volume_A3": 15.7, "Bader_charge_e": -0.82}, "top_over_its_two_ends_eV": {"r²SCAN": [0.5, 0.59]}, "top_over_the_lowest_form_eV": {"r²SCAN": 0.59}}, {"hop": 2, "between_forms": ["E", "one that isn't listed"], "atoms_that_move_A": [["Cu", 1.78]], "Cu_at_the_top": {"height_A": -1.02, "neighbours_A": {"Cu": [2.33, 2.38, 2.41]}, "next_atom_beyond_those_A": 2.67, "Voronoi_volume_A3": 15.1, "Bader_charge_e": -0.36}, "top_over_the_lowest_form_eV": {"r²SCAN": 0.59}}, {"hop": 3, "between_forms": ["B", "one that isn't listed"], "atoms_that_move_A": [["Cu", 1.93]], "Cu_at_the_top": {"height_A": -1.04, "neighbours_A": {"Cu": [2.31, 2.43, 2.65, 2.83], "Pd": [2.48], "Ti": [2.68, 2.72, 2.79]}, "next_atom_beyond_those_A": 3.03, "Voronoi_volume_A3": 15.2, "Bader_charge_e": -0.3}, "top_over_the_lowest_form_eV": {"r²SCAN": 0.6}}, {"hop": 4, "between_forms": ["E", "C"], "atoms_that_move_A": [["Cu", 2.61]], "Cu_at_the_top": {"height_A": -1.06, "neighbours_A": {"Cu": [2.32, 2.33, 2.37, 2.74, 2.81], "Ti": [2.55, 2.68]}, "next_atom_beyond_those_A": 3.01, "Voronoi_volume_A3": 14.9, "Bader_charge_e": -0.39}, "top_over_its_two_ends_eV": {"r²SCAN": [0.52, 0.59]}, "top_over_the_lowest_form_eV": {"r²SCAN": 0.61}}, {"hop": 5, "between_forms": ["one that isn't listed", "C"], "atoms_that_move_A": [["Cu", 2.54]], "Cu_at_the_top": {"height_A": -1.07, "neighbours_A": {"Cu": [2.28, 2.34, 2.4, 2.65, 2.78], "Ti": [2.58, 2.64]}, "next_atom_beyond_those_A": 3.11, "Voronoi_volume_A3": 14.9, "Bader_charge_e": -0.38}, "top_over_the_lowest_form_eV": {"r²SCAN": 0.61}}], "lowest_route_along_[-101]": {"hops_in_a_repeat": 15, "repeat_A": {"[-101]": 2.53, "[1-21]": 4.38}, "highest_hop": 5, "migration_barrier_eV": {"r²SCAN": 0.61, "PBEsol": 0.63, "RPBE": 0.49}}, "lowest_route_along_[1-21]": {"hops_in_a_repeat": 15, "repeat_A": {"[-101]": 2.53, "[1-21]": 4.38}, "highest_hop": 5, "migration_barrier_eV": {"r²SCAN": 0.61, "PBEsol": 0.63, "RPBE": 0.49}}}, {"defect": "Pd as an interstitial, or on a site beside an interstitial Cu atom", "searched": {"PET-MAD": {"starts": 116, "forms": 31, "paths": 293}, "r²SCAN": {"forms": 1}}, "forms": [{"form": "A", "Pd": {"height_A": -0.87, "neighbours_A": {"Cu": [2.39, 2.41, 2.51, 2.55, 2.67, 2.69, 2.71, 2.89], "Ti": [2.4, 2.85, 2.86]}, "next_atom_beyond_those_A": 3.04, "Voronoi_volume_A3": 13.0, "from_the_nearest_Cu_site_A": 0.33, "Bader_charge_e": -0.82}, "Cu_atom_farthest_off_a_site": {"height_A": -3.9, "neighbours_A": {"Cu": [2.11, 2.22, 2.23, 2.24, 2.26, 2.51, 2.54, 2.57, 2.62, 2.69]}, "next_atom_beyond_those_A": 3.45, "Voronoi_volume_A3": 10.1, "from_the_nearest_Cu_site_A": 1.08}, "Pd_to_that_A": 3.74, "host_atoms_well_off_their_sites": 2, "over_the_lowest_form_eV": {"r²SCAN": 0.0}}], "main_hops": [], "lowest_route_along_[-101]": "None was finished.", "lowest_route_along_[1-21]": "None was finished."}], "result": {"in the perfect crystal": {"carried_in_r²SCAN_by": "Pd in place of Cu, with one Cu vacancy", "activation_energy_eV": {"r²SCAN": 2.07, "PBEsol": 2.21, "RPBE": 1.82}}, "along [-101]": {"carried_in_r²SCAN_by": "Pd in place of Cu, with one Cu vacancy", "activation_energy_eV": {"r²SCAN": 1.52, "PBEsol": 1.64, "RPBE": 1.37}}, "along [1-21]": {"carried_in_r²SCAN_by": "Pd in place of Cu, with one Cu vacancy", "activation_energy_eV": {"r²SCAN": 1.52, "PBEsol": 1.64, "RPBE": 1.37}}, "segregation_energy_eV_negative_if_bound": {"r²SCAN": -0.26, "PBEsol": -0.27, "RPBE": -0.26}, "easiest_top_over_the_lowest_state_in_the_perfect_crystal_eV": {"r²SCAN": 1.26, "PBEsol": 1.37, "RPBE": 1.1}, "easiest_direction_less_the_perfect_crystal_eV": {"r²SCAN": -0.55, "PBEsol": -0.56, "RPBE": -0.46}, "agreement": "The methods agree on the sign. In r²SCAN, PBEsol and RPBE the activation energy is lower along the interface. They span 0.10 eV, or 18% of the largest.", "with_the_segregation_energy_counted": {"about": "That difference plus the segregation energy is the change in the activation energy of the flux of Pd, while it's dilute and in equilibrium with the perfect crystal. A strongly bound one soon fills its sites, and then gains less.", "easiest_direction_less_the_perfect_crystal_eV": {"r²SCAN": -0.81, "PBEsol": -0.83, "RPBE": -0.72}, "agreement": "The methods agree on the sign. In r²SCAN, PBEsol and RPBE that flux has a lower activation energy along the interface. They span 0.11 eV, or 13% of the largest."}, "log10_rates": {"about": "The common logarithm of (kT/h) exp(−E/kT), per second, with that activation energy as E. The prefactor is assumed, and entropies and correlation are left out, so it may be off by a few powers of ten.", "at_100_C": {"easiest direction": {"r²SCAN": -7.6, "PBEsol": -9.3, "RPBE": -5.6, "spread": 3.7}, "perfect crystal": {"r²SCAN": -15.1, "PBEsol": -17.0, "RPBE": -11.7, "spread": 5.3}}, "at_400_C": {"easiest direction": {"r²SCAN": 1.8, "PBEsol": 0.9, "RPBE": 2.9, "spread": 2.0}, "perfect crystal": {"r²SCAN": -2.4, "PBEsol": -3.4, "RPBE": -0.5, "spread": 2.9}}}}, "structures": {"of": "Pd in place of Cu, with one Cu vacancy, at the interface, relaxed in r²SCAN", "cell_A": [[7.5849, 4.3791, 0.0], [-7.5849, 4.3791, 0.0], [0.0, 0.0, 24.2582]], "interface_at_z_A": 12.13, "symbols": "N N N Ti Ti Ti N N N Ti Ti Ti N N N Ti Ti Ti Cu Cu Cu Cu Cu Cu Cu Cu Cu Cu Cu Cu Ti Ti Ti N N N Ti Ti Ti N N N Ti Ti Ti Ti Ti Ti N N N Ti Ti Ti N N N Ti Ti Ti Ti Ti Ti N N N Ti Ti Ti N N N Ti Ti Ti Cu Cu Cu Cu Cu Cu Cu Cu Cu Cu Cu Cu Cu Cu Cu Cu Cu Cu Cu Cu Cu Cu Cu Cu Cu Cu Cu Cu Cu Cu Cu Cu Cu Cu Cu Cu Cu Cu Cu Cu Cu Cu Cu Cu Cu Cu Cu Cu Cu Cu Cu Cu Cu Cu Cu Cu Cu Cu Cu Cu Cu Cu Cu Cu Cu Cu Cu Cu Cu Cu Pd", "lowest_form_A": [[-1.7, 2.94, 19.38], [0.83, 1.48, 19.42], [3.36, 0.02, 19.42], [2.54, 1.51, 20.56], [-2.52, 4.37, 20.56], [-0.04, 2.94, 20.56], [-4.22, 7.32, 19.38], [-1.7, 5.86, 19.42], [0.83, 4.4, 19.42], [0.01, 5.89, 20.56], [-5.05, 8.75, 20.56], [-2.57, 7.32, 20.56], [0.83, 7.32, 19.38], [3.36, 5.86, 19.42], [5.89, 4.4, 19.42], [5.06, 5.89, 20.56], [0.01, 8.75, 20.56], [2.49, 7.32, 20.56], [0.97, 2.94, 22.84], [2.03, 0.63, 22.84], [4.56, 0.86, 22.84], [-1.7, 2.94, 22.77], [-1.56, 7.32, 22.84], [-0.5, 5.01, 22.84], [2.03, 5.24, 22.84], [-4.22, 7.32, 22.77], [3.5, 7.32, 22.84], [4.56, 5.01, 22.84], [7.08, 5.24, 22.84], [0.83, 7.32, 22.77], [2.52, 1.51, 13.26], [-2.53, 4.38, 13.27], [-0.04, 2.98, 13.28], [-0.86, 1.49, 14.39], [1.65, 0.04, 14.4], [1.66, 2.95, 14.44], [3.36, 0.04, 15.64], [-1.7, 2.96, 15.65], [0.82, 1.49, 15.62], [-0.01, 0.03, 16.9], [-0.01, 2.95, 16.91], [2.51, 1.49, 16.91], [1.67, 2.94, 18.18], [-0.85, 1.48, 18.18], [1.68, 0.03, 18.18], [-0.01, 5.91, 13.26], [-5.06, 8.76, 13.26], [-2.56, 7.34, 13.27], [-3.38, 5.86, 14.42], [-0.86, 4.43, 14.44], [-0.86, 7.36, 14.4], [0.83, 4.42, 15.64], [-4.22, 7.33, 15.66], [-1.7, 5.88, 15.64], [-2.54, 4.41, 16.91], [-2.54, 7.33, 16.91], [-0.01, 5.87, 16.91], [-0.86, 7.32, 18.18], [-3.38, 5.86, 18.19], [-0.85, 4.41, 18.18], [5.03, 5.9, 13.29], [-0.02, 8.8, 13.11], [2.49, 7.34, 13.26], [1.67, 5.87, 14.41], [4.2, 4.42, 14.43], [4.18, 7.34, 14.44], [5.89, 4.42, 15.62], [0.82, 7.34, 15.62], [3.35, 5.87, 15.64], [2.52, 4.41, 16.91], [2.51, 7.33, 16.91], [5.04, 5.87, 16.91], [4.2, 7.32, 18.18], [1.68, 5.86, 18.18], [4.21, 4.41, 18.18], [2.15, 2.14, 0.65], [3.4, -0.03, 0.66], [0.84, -0.04, 0.66], [-0.38, 2.19, 0.66], [3.43, 1.39, 2.72], [2.16, 3.57, 2.72], [-0.37, 3.58, 2.73], [0.9, 1.38, 2.72], [-0.33, 0.61, 4.8], [-1.59, 2.8, 4.8], [0.93, 2.8, 4.79], [2.19, 0.61, 4.8], [0.97, -0.17, 6.87], [-0.3, 2.02, 6.88], [2.22, 2.03, 6.86], [3.49, -0.16, 6.86], [-0.28, 3.44, 8.92], [0.98, 1.22, 8.94], [3.47, 1.28, 8.91], [2.25, 3.47, 8.9], [2.28, 0.36, 11.02], [-1.54, 2.67, 11.08], [-0.37, 6.52, 0.65], [0.87, 4.35, 0.66], [-1.69, 4.34, 0.66], [-2.91, 6.57, 0.66], [0.9, 5.77, 2.72], [-0.37, 7.95, 2.73], [-2.9, 7.96, 2.73], [-1.63, 5.77, 2.72], [-2.86, 4.99, 4.79], [-4.13, 7.18, 4.79], [-1.6, 7.19, 4.8], [-0.33, 5.0, 4.78], [-1.56, 4.23, 6.85], [-2.84, 6.41, 6.85], [-0.31, 6.42, 6.85], [0.96, 4.23, 6.85], [-2.8, 7.82, 8.94], [-1.54, 5.66, 8.9], [0.96, 5.66, 8.9], [-0.27, 7.84, 8.96], [-1.42, 7.05, 11.02], [-0.32, 4.81, 11.0], [-2.84, 5.0, 10.91], [-4.01, 7.12, 11.06], [4.68, 6.52, 0.65], [5.92, 4.35, 0.66], [3.37, 4.34, 0.66], [2.14, 6.57, 0.66], [5.96, 5.76, 2.73], [4.69, 7.95, 2.73], [2.16, 7.96, 2.73], [3.43, 5.76, 2.72], [2.2, 4.99, 4.78], [0.93, 7.18, 4.79], [3.46, 7.18, 4.79], [4.72, 4.99, 4.8], [3.49, 4.22, 6.85], [2.24, 6.4, 6.85], [4.77, 6.41, 6.86], [6.02, 4.23, 6.89], [2.26, 7.8, 8.93], [3.56, 5.64, 8.91], [6.06, 5.64, 8.99], [4.8, 7.84, 8.93], [3.65, 7.02, 11.02], [4.87, 4.79, 11.04], [2.24, 4.99, 10.9], [1.0, 7.07, 11.05], [1.07, 2.59, 11.1]], "top_of_the_easiest_route_A": [[-1.7, 2.94, 19.38], [0.83, 1.48, 19.42], [3.36, 0.02, 19.42], [2.54, 1.51, 20.56], [-2.52, 4.37, 20.56], [-0.04, 2.94, 20.56], [-4.22, 7.32, 19.38], [-1.7, 5.86, 19.42], [0.83, 4.4, 19.42], [0.01, 5.89, 20.56], [-5.05, 8.75, 20.56], [-2.57, 7.32, 20.56], [0.83, 7.32, 19.38], [3.36, 5.86, 19.42], [5.89, 4.4, 19.42], [5.06, 5.89, 20.56], [0.01, 8.75, 20.56], [2.49, 7.32, 20.56], [0.97, 2.94, 22.84], [2.03, 0.63, 22.84], [4.56, 0.86, 22.84], [-1.7, 2.94, 22.77], [-1.56, 7.32, 22.84], [-0.5, 5.01, 22.84], [2.03, 5.24, 22.84], [-4.22, 7.32, 22.77], [3.5, 7.32, 22.84], [4.56, 5.01, 22.84], [7.08, 5.24, 22.84], [0.83, 7.32, 22.77], [2.55, 1.51, 13.26], [-2.53, 4.37, 13.26], [-0.04, 2.91, 13.28], [-0.87, 1.46, 14.42], [1.68, 0.02, 14.42], [1.67, 2.93, 14.43], [3.36, 0.01, 15.64], [-1.7, 2.93, 15.64], [0.84, 1.47, 15.65], [-0.01, 0.01, 16.91], [-0.01, 2.93, 16.91], [2.52, 1.48, 16.91], [1.67, 2.94, 18.18], [-0.85, 1.47, 18.18], [1.68, 0.02, 18.18], [0.05, 5.84, 13.27], [-5.04, 8.74, 13.27], [-2.52, 7.28, 13.19], [-3.37, 5.85, 14.41], [-0.85, 4.39, 14.42], [-0.85, 7.3, 14.4], [0.84, 4.38, 15.65], [-4.21, 7.31, 15.64], [-1.69, 5.85, 15.63], [-2.54, 4.39, 16.91], [-2.53, 7.31, 16.91], [-0.01, 5.85, 16.91], [-0.86, 7.32, 18.18], [-3.38, 5.85, 18.18], [-0.85, 4.4, 18.18], [5.04, 5.87, 13.19], [0.0, 8.76, 13.28], [2.49, 7.31, 13.27], [1.7, 5.84, 14.44], [4.23, 4.38, 14.39], [4.2, 7.3, 14.42], [5.89, 4.38, 15.62], [0.84, 7.31, 15.65], [3.37, 5.85, 15.64], [2.53, 4.39, 16.91], [2.52, 7.31, 16.91], [5.05, 5.85, 16.91], [4.2, 7.32, 18.18], [1.68, 5.85, 18.18], [4.21, 4.4, 18.18], [2.12, 2.22, 0.66], [3.36, 0.05, 0.66], [0.8, 0.04, 0.66], [-0.43, 2.27, 0.66], [3.36, 1.54, 2.72], [2.08, 3.73, 2.72], [-0.44, 3.74, 2.72], [0.82, 1.54, 2.72], [-0.44, 0.84, 4.81], [-1.7, 3.03, 4.79], [0.82, 3.03, 4.78], [2.08, 0.84, 4.79], [0.82, 0.13, 6.89], [-0.44, 2.33, 6.86], [2.08, 2.33, 6.83], [3.34, 0.13, 6.86], [-0.47, 3.82, 8.91], [0.84, 1.65, 8.9], [3.32, 1.63, 8.9], [2.12, 3.86, 8.86], [2.08, 0.8, 10.93], [-0.27, 1.13, 11.04], [-1.69, 3.11, 11.06], [-0.41, 6.6, 0.66], [0.83, 4.43, 0.66], [-1.73, 4.43, 0.66], [-2.96, 6.65, 0.66], [0.83, 5.92, 2.73], [-0.44, 8.1, 2.74], [-2.96, 8.11, 2.73], [-1.7, 5.92, 2.72], [-2.97, 5.21, 4.78], [-4.24, 7.41, 4.77], [-1.7, 7.41, 4.8], [-0.44, 5.23, 4.79], [-1.71, 4.53, 6.84], [-2.98, 6.7, 6.82], [-0.44, 6.72, 6.89], [0.81, 4.52, 6.85], [-3.0, 8.17, 8.86], [-1.75, 6.04, 8.89], [0.81, 6.0, 8.97], [-0.48, 8.2, 9.04], [-0.64, 5.38, 10.95], [-3.03, 5.42, 11.0], [-4.21, 7.48, 11.04], [4.65, 6.6, 0.66], [5.89, 4.43, 0.66], [3.33, 4.42, 0.66], [2.1, 6.65, 0.66], [5.89, 5.92, 2.73], [4.62, 8.1, 2.73], [2.09, 8.11, 2.73], [3.36, 5.92, 2.72], [2.09, 5.22, 4.78], [0.83, 7.41, 4.81], [3.36, 7.4, 4.8], [4.63, 5.22, 4.79], [3.36, 4.53, 6.82], [2.09, 6.69, 6.87], [4.63, 6.71, 6.88], [5.89, 4.52, 6.89], [2.08, 8.13, 8.94], [3.4, 6.0, 8.96], [5.88, 5.99, 8.99], [4.63, 8.22, 8.92], [3.52, 7.53, 11.0], [5.3, 4.44, 11.06], [2.19, 5.54, 11.05], [0.72, 7.48, 11.11], [0.94, 3.34, 11.07]]}, "notes_on_the_results": {"doubts": ["For Pd as an interstitial, or on a site beside an interstitial Cu atom, at the interface: in this narrow cell its displaced atoms can form a row that closes on its own image, which is no lone defect. Such forms were set aside, with the hops whose proposed paths pass them, though one such form lies 2.15 eV lower in r²SCAN, at the relaxations' settings. "]}, "run_times": ["search for forms and paths on the learned potential PET-MAD, 26 runs (107 to 148 atoms): 2 to 4,101 s each on 8 vCPUs (AMD EPYC, AMD EPYC 9755, Intel Xeon).", "search for forms and paths on the learned potential PET-MAD, 4 runs (146 to 148 atoms): 45 to 2,010 s each on 16 vCPUs (AMD EPYC, Intel Xeon).", "force constants on the learned potential PET-MAD, from which DFT's optimiser starts, 22 runs (146 to 148 atoms): 42 to 199 s each on 8 vCPUs (AMD EPYC, AMD EPYC 9755, Intel Xeon).", "r²SCAN relaxations of forms, paths and saddles in the DFT code, 30 runs (146 to 148 atoms): 10 to 115 s each on one H100.", "r²SCAN single point, with a search for lower electronic states, in the DFT code, 19 runs (107 to 148 atoms): 36 to 98 s each on one H100.", "PBEsol stresses of the perfect crystal, for its lattice, in the DFT code (1 atoms): 4 s on 16 vCPUs (AMD EPYC).", "PBEsol single point, with a search for lower electronic states, in the DFT code, 11 runs (107 to 148 atoms): 23 to 53 s each on one H100.", "RPBE stresses of the perfect crystal, for its lattice, in the DFT code (1 atoms): 5 s on 16 vCPUs (AMD EPYC).", "RPBE single point, with a search for lower electronic states, in the DFT code, 11 runs (107 to 148 atoms): 24 to 37 s each on one H100.", "r²SCAN single point, with a search for lower electronic states, in the DFT code (147 atoms): 46 s on one H200.", "PBEsol single point, with a search for lower electronic states, in the DFT code (147 atoms): 26 s on one H200.", "RPBE single point, with a search for lower electronic states, in the DFT code (147 atoms): 28 s on one H200.", "r²SCAN relaxations of forms, paths and saddles in the DFT code, 8 runs (107 to 108 atoms): 145 to 521 s each on 8 vCPUs (AMD EPYC, AMD EPYC 9755, Intel Xeon)."]}